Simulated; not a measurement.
{"formula": "La8CuGe5", "space_group": "I-4", "property": "orbital make-up of the electronic states", "method": {"name": "r²SCAN, with Löwdin's projections of the states", "program": "our DFT code", "known_error": "In our tests on 61 crystals, our DFT code and VASP agreed within 0.05 eV on a centre and 1 point on a share nine times in ten, but another choice of orbitals often changes a share by 10 to 60% of itself, and typically moves a centre by 0.1 eV, or by 0.3 for an early metal's d and 0.7 for a metal's p."}, "notes": ["Our DFT code projects the states on free atoms' orbitals, made orthogonal by Löwdin's method, and our own script averages over energy, so counts and shares are approximate.", "A shell's centre is the mean energy of the middle 80% of its filled states, over all its element's atoms, and its marks are the means around their 10% and 90% points. Its count includes its share of the bonds, so a formally empty shell has one too.", "Energies are from the Fermi level, and states are counted down to −12 eV, or −17 for La 5d, Ge 4s and Ge 4p. A shell may have gaps between its marks, so its centre is a mean and needn't be a level. Weight in a distant band can pull a mark far out, and the centre too.", "Densities of states are of both spins, and are converged to about 5%, except beside narrow peaks and in dips. Those at the Fermi level are averaged over about 0.1 eV, so beside a steep edge they take in its tail.", "The rest of the states lies in shells that aren't named, such as most elements' outer s, or in no orbital, as between the atoms. Most metals' empty p shells aren't projected on, so their neighbours' counts and shares take in part of that weight.", "The d shell of La is wide enough to take in part of the neighbours' states, so its weight in the filled states and at the Fermi level can be too high.", "The f shell of La is empty in the free atom, so its count is mixed in from other states, and its weight in the filled states and at the Fermi level depends much on the projection."], "structure": {"cell": {"a": 9.275, "c": 9.496}, "sites": [["La", "8g", 0.0676, 0.3152, 0.9424], ["La", "8g", 0.0724, 0.1856, 0.3146], ["Cu", "2a", 0, 0, 0], ["Ge", "2c", 0, 0.5, 0.25], ["Ge", "8g", 0.1244, 0.2508, 0.6267]], "relaxed_in": "r²SCAN", "starting_structure": "a guess, made by putting other elements into a known structure and scaling its cell"}, "values": {"filled_shells": {"La 5d": {"electrons_per_atom": 2.1, "centre_eV": -1.73, "lower_mark_eV": -5.9, "upper_mark_eV": -0.4}, "La 4f": {"electrons_per_atom": 0.1, "centre_eV": -1.2, "lower_mark_eV": -3.8, "upper_mark_eV": -0.3}, "Cu 3d": {"electrons_per_atom": 9.7, "centre_eV": -3.1, "lower_mark_eV": -3.2, "upper_mark_eV": -2.9}, "Ge 4s": {"electrons_per_atom": 1.4, "centre_eV": -7.69, "lower_mark_eV": -8.0, "upper_mark_eV": -7.1}, "Ge 4p": {"electrons_per_atom": 3.0, "centre_eV": -1.51, "lower_mark_eV": -2.5, "upper_mark_eV": -0.7}}, "states_at_the_fermi_level_per_eV_per_atom": 0.68, "mean_states_per_eV_per_atom_in_ranges_from_the_fermi_level": {"−1.5 to 0 eV": 0.85, "−0.3 to 0 eV": 0.58, "0 to 0.3 eV": 0.77, "0 to 1.5 eV": 0.94}, "shares_at_the_fermi_level_percent": {"La 5d": 73, "Ge 4p": 9, "La 4f": 6, "Ge 4s": 1, "the rest": 11}, "states_at_the_fermi_level_per_eV_per_atom_of_its_element": {"La 5d": 0.86, "La 4f": 0.069, "Cu 3d": 0.043, "Ge 4s": 0.014, "Ge 4p": 0.17}}, "ground_state": {"method": "r²SCAN", "program": "our DFT code", "energy_above_hull_meV_per_atom": 42, "magnetic_order": "none"}, "notes_on_the_results": {"notes": ["Within 1.5 eV of the Fermi level the density of states, per eV and atom and averaged over about 0.1 eV, is highest (1.72) at the upper end of that range. Within 1.5 eV of the Fermi level it is lowest (0.22) at −0.45 eV."]}, "run_times": {"this_property": ["Our DFT code, r²SCAN single point with density of states (14 atoms, 6×6×6 k-mesh, 10×10×10 k-mesh for the density of states): 2.2 min on 16 vCPUs (AMD EPYC)."]}}